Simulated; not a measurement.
{"series": "Planar faults in rock-salt TaC", "what_changes": "the fault or slip", "about": "These values are gathered from the members' own records, and the series may have further members that aren't given here. A pair of members is compared in the methods that have both. The methods disagree on it if two put it in opposite orders, each by more than any stated margin, and it's otherwise too close to tell if one is within that margin. Signs are counted likewise. A percentage is null where the mean size is within the margin. Agreement between methods doesn't show that they're right.", "quantities": [{"quantity": "the fault's energy, in mJ/m²", "methods_and_checks": ["r²SCAN relaxed a member in the DFT code, with plane waves and PAW, and any other functional is a single point on that structure, scaled to its own volume but for HSE06 and TASK. Boundaries of this sort haven't been checked against measurements."], "members": [{"member": "coherent twin boundary through the anions on (1 1 1)", "r2SCAN": 492.0, "PBEsol": 557.0, "RPBE": 466.0, "LDA": 587.0}, {"member": "coherent twin boundary through the cations on (1 1 1)", "r2SCAN": 214.0, "PBEsol": 202.0, "RPBE": 211.0, "LDA": 197.0}], "agreement": {"margin": 2.0, "all methods": {"on_each_member's_sign": {"agree": 2, "disagree": 0}, "on_each_pair's_order": {"agree": 1, "disagree": 0}}, "PBEsol against r2SCAN": {"on_each_member's_sign": {"agree": 2, "disagree": 0}, "on_each_pair's_order": {"agree": 1, "disagree": 0}, "mean_difference": 26.5, "mean_absolute_difference_as_percent_of_the_mean_size": 10.9, "mean_absolute_difference_in_changes_between_members_as_percent_of_their_mean_size": 27.7}, "RPBE against r2SCAN": {"on_each_member's_sign": {"agree": 2, "disagree": 0}, "on_each_pair's_order": {"agree": 1, "disagree": 0}, "mean_difference": -14.5, "mean_absolute_difference_as_percent_of_the_mean_size": 4.1, "mean_absolute_difference_in_changes_between_members_as_percent_of_their_mean_size": 8.3}, "LDA against r2SCAN": {"on_each_member's_sign": {"agree": 2, "disagree": 0}, "on_each_pair's_order": {"agree": 1, "disagree": 0}, "mean_difference": 39.0, "mean_absolute_difference_as_percent_of_the_mean_size": 15.9, "mean_absolute_difference_in_changes_between_members_as_percent_of_their_mean_size": 40.3}}}]}